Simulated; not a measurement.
{"formula": "TaTe3", "space_group": "P2_1/m", "property": "plasma frequency and Fermi velocity", "method": {"name": "r²SCAN+rVV10", "program": "The DFT code and BoltzTraP2 26.3.1", "known_error": "In our tests on 28 metals, its plasma frequencies missed the measured ones by 13% in the median and were mostly too high, most of all in the magnets Fe and FeSn, at 1.7 and 2.6 times the measured."}, "notes": ["BoltzTraP2 interpolated the bands from 1716 irreducible k-points. The sums over the Fermi surface are at 300 K, without spin–orbit coupling. The plasma frequency is Drude's, unscreened. All electrons are taken to have one mean free path λ, which isn't calculated. Correlations that make electrons heavier are left out."], "structure": {"cell": {"a": 10.896, "b": 3.74, "c": 17.134, "beta": 108.58}, "sites": [["Ta", "2e", 0.1515, 0.25, 0.1172], ["Ta", "2e", 0.1848, 0.25, 0.7911], ["Ta", "2e", 0.793, 0.25, 0.4647], ["Te", "2e", 0.0198, 0.25, 0.2442], ["Te", "2e", 0.0579, 0.25, 0.5911], ["Te", "2e", 0.0563, 0.25, 0.9335], ["Te", "2e", 0.2429, 0.25, 0.4176], ["Te", "2e", 0.4171, 0.25, 0.5765], ["Te", "2e", 0.6626, 0.25, 0.0935], ["Te", "2e", 0.6712, 0.25, 0.9172], ["Te", "2e", 0.683, 0.25, 0.2816], ["Te", "2e", 0.7067, 0.25, 0.7606]], "relaxed_in": "r²SCAN+rVV10", "starting_structure": "a guess, made by putting other elements into another crystal's structure, and relaxing or resizing it with learned potentials"}, "values": {"plasma_frequency_eV": 1.66, "rms_fermi_velocity_1e5_m_per_s": 3.96, "resistivity_times_mean_free_path_1e-16_ohm_m2": 72.5, "lowest_plasma_frequency_eV": 0.61, "highest_plasma_frequency_eV": 2.66, "resistivity_times_mean_free_path_along_best_axis_1e-16_ohm_m2": 28.4, "resistivity_times_mean_free_path_along_worst_axis_1e-16_ohm_m2": 522}, "ground_state": {"method": "r²SCAN+rVV10", "program": "dft", "energy_above_hull_meV_per_atom": 20, "magnetic_order": "none"}, "notes_on_the_results": {"notes": ["The plasma frequency is 2.66 eV along b, 0.91 at 12° from a and 0.61 at 12° from the normal to the ab plane, with a root mean square of 1.66. On their own k-mesh, these sums have 0.19 states per eV and atom at the Fermi level.", "The resistivity times λ is 28.4 × 10⁻¹⁶ Ω m² along b, 233 at 10° from a and 522 at 10° from the normal to the ab plane, with a harmonic mean of 72.5.", "The remaining notes are on the crystal's structure and ground state.", "Another structure of this formula, one built by analogy with a form of TaSe₃, in space group P2_1/m too but with its atoms arranged differently, lies 18 meV per atom below the crystal."]}, "run_times": {"this_property": ["r²SCAN+rVV10 single point with band energies, 10 runs (24 atoms, 72 k-points): from 29 s (bands at 40 k-points) to 5.1 min (bands at 858 k-points) on 16 vCPUs, summing to 29 min.", "BoltzTraP2, band interpolation and Boltzmann transport, 5 runs (24 atoms): from 2 s (8 bands, 40 irreducible k-points) to 14 s (9 bands, 1,716 irreducible k-points) on 4 vCPUs, summing to 24 s.", "Together these used 7.6 vCPU-hours."]}}